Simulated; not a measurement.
{"material": "Ia-3 Lu₂O₃(100) on I4/mmm Ca₄P₂O(001)", "family": "junctions of semiconductors and insulators", "design": {"substrate": "Ca4P2O", "film": "Lu2O3", "fit": 1}, "method": "One abrupt interface between two stoichiometric slabs in vacuum, at 0 K, with the film strained to the substrate. Indices are on the axes of each space group's standard setting. Each crystal was relaxed beforehand in r²SCAN+rVV10 in VASP. The learned potential PET-MAD ranked its faces and endings, and with D3 chose the arrangement, and but for magnetic metals and some other magnets set the film's thinning and inner displacements and each slab's far face, which DFT holds as they are. r²SCAN+rVV10 in our DFT code (PAW, 480 eV, dipole correction) relaxed up to 6 Å on each side of the interface, and the same atoms of each slab alone, for up to three pairs of endings. The values are those of the pair with the highest work of separation less the cost of its two cuts, which is the potential's less what the bare slabs gain in DFT. Band edges are those of the unstrained bulk crystals in HSE06, plus any spin–orbit shift from r²SCAN in VASP, lined up by the atoms' potentials in each slab's middle, and followed to the interface along any field there.", "check_against_measurements": {"summary": "The valence offsets were compared with published measurements on 103 pairs, whatever face was measured, and the conduction offsets on 40, many of them derived from measured gaps. They were 0.91 and 0.93 eV off (root mean square). Half of the valence offsets were within 0.38 eV, but 19 missed by over 1 eV, and the worst by 3.9 eV. Sorted afterwards, those with a face that is said to be made neutral by a partly filled plane, or with a warning of a field, did no better than predicting no change, and those with a gap of over 6 eV were about 1.2 eV off. The work and the dipole are unchecked. About a fifth of the library was added after this comparison: most of its magnets, ordered alloys and semimetals, every crystal of over 24 atoms, and those with Pr, Nd or a noble gas.", "properties": {"valence offset": {"bar": "missed, with a mean error in a change of 0.92 eV, against a bar of 0.35 and 1.76 for predicting no change", "least_change_taken_as_resolved": "0.95 eV"}, "conduction offset": {"bar": "missed, with a mean error in a change of 0.70 eV, against a bar of 0.35 and 1.42 for predicting no change", "least_change_taken_as_resolved": "0.95 eV"}}}, "warnings": ["The 4f electrons of Lu are held in the core, as for a trivalent atom, by pslibrary's PAW files with an added f projector that was set by agreement with VASP.", "Only those faces of Lu₂O₃ that have small cells were tried, so it may have one of lower energy.", "Nothing tests how far the two crystals would react in time, or whether this interface could be grown. Other faces, endings or oxygen contents can give very different values."], "caution": "Some of these results are doubtful; see the notes after them.", "substrate": {"formula": "Ca4P2O", "space_group": "I4/mmm", "face": "(001)", "cells_in_the_ending": 1, "outer_planes_before_relaxing": "Ca, P at 0.6 Å, Ca₂O at 2.6 Å", "on_the_relaxed_bare_face": "each element's outermost atom lies at a depth of 0.0 Å for Ca, 0.4 Å for P and 2.5 Å for O", "hse06_gap_eV": 2.04, "r2scan_rvv10_gap_without_spin_orbit_coupling_eV": 1.58, "spin_orbit_coupling_included": false, "bare_ionisation_energy_eV": 3.95, "bare_electron_affinity_eV": 1.91}, "film": {"formula": "Lu2O3", "space_group": "Ia-3", "face": "(100)", "cells_in_the_ending": 1, "outer_planes_before_relaxing": "O, Lu₂ at 1.2 Å, Lu₂ at 1.6 Å, O₇ at 2.4 Å (the cut goes through a plane of O₈, and leaves it partly filled, with O)", "on_the_relaxed_bare_face": "each element's outermost atom lies at a depth of 0.0 Å for O and 1.1 Å for Lu", "note": "The lattice lengths are the unstrained crystal's, and the bare levels the strained film's.", "hse06_gap_eV": 5.72, "r2scan_rvv10_gap_without_spin_orbit_coupling_eV": 4.64, "spin_orbit_coupling_included": true, "bare_ionisation_energy_eV": 6.36, "bare_electron_affinity_eV": 0.64}, "fit": "1 cell of Lu₂O₃(100) on 5 of Ca₄P₂O(001), with [010] along [2-10], in 100.5 Å² and 265 atoms; the film is strained by −2.1% and −2.1% in the plane and +2.2% along its normal", "values": {"valence_offset_eV": -3.7, "conduction_offset_eV": -0.02, "work_of_separation_J_per_m2": 1.77, "shortest_distance_across_A": 2.15, "interface_dipole_eV": -1.3, "alignment": "between types I and II, as the two conduction edges are nearly level"}, "standard_errors": {"valence_offset_eV": 0.1, "conduction_offset_eV": 0.1, "interface_dipole_eV": 0.1}, "definitions": {"valence_offset_eV": "The film's valence edge less the substrate's.", "conduction_offset_eV": "The film's conduction edge less the substrate's.", "work_of_separation_J_per_m2": "The energy to part the interface into two relaxed slabs, with the film still strained.", "shortest_distance_across_A": "The shortest distance between an atom of the substrate and one of the film.", "interface_dipole_eV": "How far joining raises the film's levels against the substrate's, from where a common vacuum level puts them.", "standard_errors": "Rough allowances for tied endings, a field in a slab, charge in r²SCAN's bands or a semimetal's gap on the k-mesh. They aren't statistical, and leave out the method's own error."}, "search": ["the learned potential PET-MAD, with D3's dispersion, relaxed 32 placings of 2 pairs of endings, and has a work of separation of 1.86 J/m² for this one", "Ca₄P₂O ends, before relaxing and in one cell of its face, in Ca, P at 0.6 Å, Ca₂O at 2.6 Å", "Lu₂O₃ ends, before relaxing and in one cell of its face, in O, Lu₂ at 1.2 Å, Lu₂ at 1.6 Å, O₇ at 2.4 Å (the cut goes through a plane of O₈, and leaves it partly filled, with O)"], "other_endings": ["in the same DFT with Lu₂O₃ ending in O₂, Lu₂ at 1.2 Å, Lu₂ at 1.6 Å, O₆ at 2.4 Å (the cut goes through a plane of O₈, and leaves it partly filled, with O₂), which ranks 0.18 J/m² behind: valence offset −3.44 eV, conduction offset +0.24 eV, dipole −1.51 eV and work of separation 1.53 J/m², with a bare ionisation energy of 5.88 eV for Lu₂O₃ and O–Ca nearest across (its joined cell's furthest atom, of O, moved 3.84 Å; less sure, for states deep in a bare slab's gap, a rearranged joined cell, a rearranged bare slab and the start of a reaction or of mixing)"], "bonding": "shortest distance across 2.15 Å (O–Ca, the film's atom first); contacts within 1.17 times their covalent radii and 0.7 Å of both atoms' shortest: O–Ca 10.0 per nm² at 2.15–2.75 Å, Lu–P 6.0 per nm² at 2.62–3.38 Å, Lu–Ca 1.0 per nm² at 3.07 Å", "structure": {"cell_A": [[4.483, 8.966, 0.0], [-8.966, 4.483, 0.0], [0.0, 0.0, 57.6]], "symbols": "Ca P Ca Ca O P Ca Ca P Ca Ca O P Ca Ca P Ca Ca O P Ca Ca P Ca Ca O P Ca Ca P Ca Ca O P Ca Ca P Ca Ca O P Ca Ca P Ca Ca O P Ca Ca P Ca Ca O P Ca Ca P Ca Ca O P Ca Ca P Ca Ca O P Ca Ca P Ca Ca O P Ca Ca P Ca Ca O P Ca Ca P Ca Ca O P Ca Ca P Ca Ca O P Ca Ca P Ca Ca O P Ca O Lu Lu Lu Lu O O O O O O O O O O O Lu Lu Lu Lu Lu Lu Lu Lu O O O O O O O O O O O O Lu Lu Lu Lu Lu Lu Lu Lu O O O O O O O O O O O O Lu Lu Lu Lu Lu Lu Lu Lu O O O O O O O O O O O O Lu Lu Lu Lu Lu Lu Lu Lu O O O O O O O O O O O O Lu Lu Lu Lu Lu Lu Lu Lu O O O O O O O O O O O O Lu Lu Lu Lu Lu Lu Lu Lu O O O O O O O O O O O O Lu Lu Lu Lu Lu Lu Lu Lu O O O O O O O O O O O Lu Lu Lu Lu O", "substrate_atoms": 105, "positions_from_the_learned_potential_A": [[-4.48, 4.49, 6.93], [-2.25, 6.72, 7.38], [-2.24, 4.48, 9.44], [-4.49, 6.72, 9.44], [-4.48, 4.48, 9.4], [-2.24, 6.72, 11.5], [-0.0, 8.97, 12.06], [-2.24, 6.72, 14.36], [-4.48, 4.48, 14.92], [-4.48, 6.72, 16.96], [-2.24, 4.48, 16.96], [-2.24, 6.72, 16.96], [-4.48, 4.48, 19.0], [-2.24, 6.72, 19.56], [-4.48, 4.48, 21.87], [-2.24, 6.72, 22.43], [-2.26, 4.45, 24.55], [-4.48, 6.68, 24.51], [-4.49, 4.48, 24.2], [-2.33, 6.86, 26.74], [0.19, 8.92, 26.91], [-4.48, 8.97, 6.93], [-2.25, 11.21, 7.38], [-2.24, 8.96, 9.44], [-4.49, 11.21, 9.44], [-4.48, 8.96, 9.4], [-2.24, 11.21, 11.5], [-4.48, 4.48, 12.06], [-2.24, 11.21, 14.36], [-4.48, 8.97, 14.92], [-4.48, 11.21, 16.96], [-2.24, 8.97, 16.96], [-2.24, 11.21, 16.96], [-4.48, 8.97, 19.0], [-2.24, 11.21, 19.56], [-4.48, 8.97, 21.87], [-2.24, 11.21, 22.43], [-2.23, 8.91, 24.38], [-4.43, 11.29, 24.34], [-4.52, 8.99, 24.33], [-2.2, 10.85, 26.44], [-3.24, 4.03, 28.38], [0.0, 0.01, 6.93], [-6.73, 6.72, 7.38], [-6.73, 4.48, 9.44], [-0.0, 2.24, 9.44], [4.48, 8.96, 9.4], [-6.72, 6.72, 11.5], [-4.48, 8.97, 12.06], [-6.72, 6.72, 14.36], [0.0, 0.0, 14.92], [0.0, 2.24, 16.96], [-6.72, 4.48, 16.96], [-6.72, 6.72, 16.96], [0.0, 0.0, 19.0], [-6.72, 6.72, 19.56], [-8.97, 4.48, 21.87], [-6.72, 6.72, 22.43], [-6.69, 4.51, 24.61], [0.04, 2.24, 24.69], [-8.9, 4.52, 24.19], [-6.6, 6.88, 26.61], [-4.72, 9.2, 26.57], [0.0, 4.49, 6.93], [2.24, 6.72, 7.38], [2.24, 4.48, 9.44], [-0.0, 6.72, 9.44], [-0.0, 4.48, 9.4], [2.24, 6.72, 11.5], [4.48, 8.97, 12.06], [2.24, 6.72, 14.36], [0.0, 4.48, 14.92], [0.0, 6.72, 16.96], [-6.72, 8.97, 16.96], [2.24, 6.72, 16.96], [0.0, 4.48, 19.0], [2.24, 6.72, 19.56], [0.0, 4.48, 21.87], [2.24, 6.72, 22.43], [2.16, 4.44, 24.32], [-0.03, 6.67, 24.44], [-0.05, 4.46, 24.21], [2.12, 6.78, 26.45], [-6.85, 3.81, 28.39], [0.0, 8.97, 6.93], [-2.25, 2.24, 7.38], [2.24, 8.96, 9.44], [-0.0, 11.21, 9.44], [-0.0, 8.96, 9.4], [-2.24, 2.24, 11.5], [-0.0, 4.48, 12.06], [-2.24, 2.24, 14.36], [0.0, 8.97, 14.92], [-4.48, 2.24, 16.96], [2.24, 8.97, 16.96], [-2.24, 2.24, 16.96], [0.0, 8.97, 19.0], [-2.24, 2.24, 19.56], [0.0, 8.97, 21.87], [-2.24, 2.24, 22.43], [2.32, 9.0, 24.4], [-4.5, 2.26, 24.45], [0.04, 8.93, 24.47], [-2.29, 2.19, 26.45], [0.0, 5.1, 28.13], [-7.37, 4.52, 50.67], [-3.5, 3.7, 49.44], [-7.81, 6.12, 49.46], [-0.28, 5.41, 49.12], [-2.85, 12.02, 49.19], [-0.07, 3.27, 48.69], [-4.69, 11.34, 48.38], [-5.22, 3.85, 48.48], [-0.81, 7.26, 48.42], [-3.04, 2.1, 48.32], [-6.35, 6.92, 48.36], [-3.9, 7.9, 48.12], [-2.03, 10.42, 47.98], [1.32, 5.7, 47.91], [-7.81, 4.71, 47.89], [-2.24, 4.87, 48.33], [-5.84, 5.35, 46.99], [-3.86, 9.69, 47.17], [0.62, 7.45, 46.88], [-1.49, 2.97, 46.98], [-2.55, 6.82, 47.14], [4.05, 8.24, 46.83], [1.79, 3.84, 47.0], [-0.36, 11.08, 46.97], [-5.68, 9.24, 45.84], [0.03, 9.31, 45.87], [-4.0, 5.77, 45.88], [-0.79, 1.23, 45.93], [-0.77, 6.66, 45.58], [0.02, 3.86, 45.65], [-5.74, 3.57, 45.6], [-3.96, 11.46, 45.53], [-3.06, 2.75, 45.51], [-2.99, 8.39, 45.51], [-6.66, 6.68, 45.48], [2.33, 7.8, 45.56], [1.86, 9.76, 44.66], [-4.8, 7.53, 44.69], [-5.68, 10.72, 44.32], [0.49, 2.06, 44.34], [-4.01, 4.29, 44.34], [-1.24, 8.48, 44.32], [-2.59, 11.99, 43.99], [-0.37, 5.26, 44.0], [-2.14, 10.03, 43.15], [-2.21, 4.46, 43.15], [1.49, 6.08, 43.15], [-7.55, 4.99, 43.15], [-4.46, 6.11, 43.05], [-5.22, 8.9, 43.05], [0.53, 9.22, 43.05], [-1.25, 1.31, 43.05], [0.39, 3.55, 42.74], [-5.26, 3.46, 42.74], [-1.11, 6.98, 42.74], [-4.43, 11.56, 42.74], [0.76, 7.51, 41.69], [-1.48, 3.03, 41.69], [-5.96, 5.27, 41.69], [-3.72, 9.75, 41.69], [4.28, 8.93, 41.69], [-2.76, 6.09, 41.69], [-0.52, 10.57, 41.69], [2.03, 4.45, 41.69], [-3.35, 2.5, 40.65], [-6.67, 7.08, 40.64], [2.63, 8.03, 40.65], [-3.02, 7.94, 40.65], [-7.47, 4.42, 40.33], [-2.22, 10.6, 40.33], [0.99, 5.79, 40.33], [-1.71, 4.74, 40.33], [-5.31, 9.47, 40.23], [-0.75, 1.59, 40.23], [0.03, 8.94, 40.23], [-4.38, 5.54, 40.23], [-4.84, 7.51, 39.41], [1.88, 9.75, 39.42], [-3.43, 4.0, 39.07], [-1.78, 8.78, 39.07], [2.71, 6.54, 39.07], [-7.91, 6.24, 39.07], [-0.36, 5.27, 38.73], [-2.6, 11.99, 38.73], [0.1, 3.3, 37.92], [-4.46, 11.18, 37.92], [-5.23, 3.83, 37.92], [-0.83, 7.23, 37.92], [2.26, 8.36, 37.82], [-2.98, 2.18, 37.82], [-6.2, 6.98, 37.81], [-3.49, 8.03, 37.82], [-1.85, 10.28, 37.5], [1.47, 5.7, 37.5], [-7.84, 4.74, 37.5], [-2.19, 4.83, 37.5], [-5.97, 5.27, 36.45], [-3.72, 9.75, 36.46], [0.76, 7.51, 36.46], [-1.48, 3.03, 36.46], [-2.45, 6.69, 36.45], [3.97, 8.33, 36.46], [1.72, 3.85, 36.45], [-0.21, 11.17, 36.46], [-5.6, 9.22, 35.41], [0.05, 9.32, 35.41], [-4.09, 5.79, 35.41], [-0.78, 1.22, 35.41], [-0.74, 6.66, 35.09], [0.02, 3.87, 35.09], [-5.73, 3.55, 35.1], [-3.95, 11.47, 35.1], [-3.07, 2.75, 34.99], [-2.99, 8.32, 34.99], [-6.7, 6.7, 34.99], [2.34, 7.78, 34.99], [1.86, 9.74, 34.14], [-4.84, 7.52, 34.19], [-5.71, 10.74, 33.83], [0.46, 2.03, 33.86], [-3.97, 4.28, 33.87], [-1.18, 8.5, 33.82], [-2.57, 11.95, 33.49], [-0.35, 5.29, 33.53], [-2.16, 10.0, 32.64], [-2.18, 4.48, 32.69], [1.45, 6.14, 32.62], [-7.55, 4.94, 32.59], [-4.38, 6.11, 32.56], [-5.26, 8.92, 32.55], [0.51, 9.23, 32.46], [-1.26, 1.32, 32.58], [0.38, 3.56, 32.34], [-5.16, 3.41, 32.24], [-1.14, 7.01, 32.25], [-4.48, 11.53, 32.18], [0.64, 7.54, 31.02], [-1.47, 3.05, 31.2], [-5.86, 5.31, 31.36], [-3.7, 9.72, 31.27], [4.21, 8.96, 31.23], [-2.62, 6.08, 31.2], [-0.36, 10.62, 30.98], [1.94, 4.39, 31.3], [-3.06, 2.28, 29.89], [-6.32, 7.14, 30.41], [2.38, 8.39, 30.17], [-3.26, 7.8, 30.16], [-2.27, 10.84, 29.94], [1.39, 5.78, 29.77], [-1.61, 4.81, 29.79], [-4.69, 9.42, 28.83], [-0.23, 1.86, 30.0], [-0.36, 8.77, 29.43], [-4.98, 4.98, 29.42], [-5.04, 7.1, 28.84], [-1.53, 0.99, 28.72], [-2.3, 9.07, 28.68], [3.13, 6.74, 28.87], [-4.43, 12.85, 28.95]], "relaxed_positions_A": [[-4.48, 4.49, 6.93], [-2.25, 6.72, 7.38], [-2.24, 4.48, 9.44], [-4.49, 6.72, 9.44], [-4.48, 4.48, 9.4], [-2.24, 6.72, 11.5], [0.0, 8.97, 12.06], [-2.24, 6.72, 14.36], [-4.48, 4.48, 14.92], [-4.48, 6.72, 16.96], [-2.24, 4.48, 16.96], [-2.24, 6.72, 16.96], [-4.48, 4.48, 19.0], [-2.24, 6.72, 19.56], [-4.48, 4.48, 21.87], [-2.24, 6.72, 22.43], [-2.26, 4.44, 24.53], [-4.48, 6.68, 24.51], [-4.49, 4.49, 24.19], [-2.34, 6.9, 26.79], [0.17, 8.94, 26.83], [-4.48, 8.97, 6.93], [-2.25, 11.21, 7.38], [-2.24, 8.96, 9.44], [-4.49, 11.21, 9.44], [-4.48, 8.96, 9.4], [-2.24, 11.21, 11.5], [-4.48, 4.48, 12.06], [-2.24, 11.21, 14.36], [-4.48, 8.97, 14.92], [-4.48, 11.21, 16.96], [-2.24, 8.97, 16.96], [-2.24, 11.21, 16.96], [-4.48, 8.97, 19.0], [-2.24, 11.21, 19.56], [-4.48, 8.97, 21.87], [-2.24, 11.21, 22.43], [-2.24, 8.93, 24.36], [-4.44, 11.29, 24.35], [-4.52, 9.0, 24.35], [-2.2, 10.85, 26.45], [-3.21, 4.02, 28.38], [0.0, 0.01, 6.93], [-6.73, 6.72, 7.38], [-6.73, 4.48, 9.44], [-0.0, 2.24, 9.44], [4.48, 8.96, 9.4], [-6.72, 6.72, 11.5], [-4.48, 8.97, 12.06], [-6.72, 6.72, 14.36], [0.0, 0.0, 14.92], [0.0, 2.24, 16.96], [-6.72, 4.48, 16.96], [-6.72, 6.72, 16.96], [0.0, 0.0, 19.0], [-6.72, 6.72, 19.56], [-8.97, 4.48, 21.87], [-6.72, 6.72, 22.43], [-6.7, 4.52, 24.6], [0.04, 2.24, 24.71], [-8.9, 4.52, 24.19], [-6.59, 6.89, 26.62], [-4.7, 9.2, 26.59], [0.0, 4.49, 6.93], [2.24, 6.72, 7.38], [2.24, 4.48, 9.44], [-0.0, 6.72, 9.44], [-0.0, 4.48, 9.4], [2.24, 6.72, 11.5], [4.48, 8.97, 12.06], [2.24, 6.72, 14.36], [0.0, 4.48, 14.92], [0.0, 6.72, 16.96], [-6.72, 8.97, 16.96], [2.24, 6.72, 16.96], [0.0, 4.48, 19.0], [2.24, 6.72, 19.56], [0.0, 4.48, 21.87], [2.24, 6.72, 22.43], [2.16, 4.44, 24.32], [-0.01, 6.67, 24.42], [-0.05, 4.46, 24.22], [2.12, 6.79, 26.45], [-6.85, 3.8, 28.39], [0.0, 8.97, 6.93], [-2.25, 2.24, 7.38], [2.24, 8.96, 9.44], [-0.0, 11.21, 9.44], [-0.0, 8.96, 9.4], [-2.24, 2.24, 11.5], [0.0, 4.48, 12.06], [-2.24, 2.24, 14.36], [0.0, 8.97, 14.92], [-4.48, 2.24, 16.96], [2.24, 8.97, 16.96], [-2.24, 2.24, 16.96], [0.0, 8.97, 19.0], [-2.24, 2.24, 19.56], [0.0, 8.97, 21.87], [-2.24, 2.24, 22.43], [2.32, 9.01, 24.38], [-4.51, 2.27, 24.43], [0.03, 8.93, 24.46], [-2.32, 2.18, 26.44], [0.01, 5.13, 28.11], [-7.37, 4.51, 50.59], [-3.5, 3.69, 49.36], [-7.82, 6.11, 49.38], [-0.28, 5.4, 49.04], [-2.85, 12.01, 49.11], [-0.07, 3.26, 48.61], [-4.69, 11.33, 48.3], [-5.22, 3.84, 48.4], [-0.81, 7.25, 48.34], [-3.04, 2.1, 48.24], [-6.35, 6.91, 48.27], [-3.91, 7.89, 48.04], [-2.03, 10.41, 47.9], [1.31, 5.69, 47.83], [-7.82, 4.71, 47.81], [-2.24, 4.86, 48.25], [-5.85, 5.34, 46.91], [-3.87, 9.68, 47.09], [0.61, 7.44, 46.8], [-1.49, 2.96, 46.9], [-2.56, 6.81, 47.06], [4.05, 8.23, 46.75], [1.79, 3.83, 46.92], [-0.36, 11.08, 46.89], [-5.68, 9.23, 45.76], [0.03, 9.3, 45.79], [-4.0, 5.76, 45.8], [-0.8, 1.22, 45.85], [-0.77, 6.65, 45.49], [0.02, 3.85, 45.57], [-5.74, 3.56, 45.52], [-3.96, 11.45, 45.45], [-3.06, 2.74, 45.43], [-3.0, 8.38, 45.43], [-6.66, 6.67, 45.4], [2.32, 7.79, 45.48], [1.86, 9.75, 44.58], [-4.8, 7.52, 44.61], [-5.68, 10.71, 44.24], [0.48, 2.05, 44.26], [-4.01, 4.28, 44.26], [-1.24, 8.47, 44.24], [-2.59, 11.98, 43.91], [-0.37, 5.25, 43.92], [-2.14, 10.02, 43.07], [-2.22, 4.45, 43.07], [1.49, 6.07, 43.07], [-7.55, 4.98, 43.07], [-4.47, 6.11, 42.97], [-5.23, 8.89, 42.97], [0.53, 9.22, 42.97], [-1.25, 1.3, 42.97], [0.39, 3.54, 42.65], [-5.26, 3.45, 42.65], [-1.12, 6.97, 42.66], [-4.43, 11.55, 42.66], [0.76, 7.5, 41.61], [-1.49, 3.02, 41.61], [-5.97, 5.26, 41.61], [-3.73, 9.74, 41.61], [4.27, 8.92, 41.61], [-2.76, 6.08, 41.61], [-0.52, 10.56, 41.61], [2.03, 4.44, 41.61], [-3.36, 2.49, 40.56], [-6.67, 7.07, 40.56], [2.63, 8.03, 40.56], [-3.02, 7.93, 40.56], [-7.47, 4.41, 40.25], [-2.23, 10.59, 40.25], [0.99, 5.78, 40.25], [-1.72, 4.73, 40.25], [-5.31, 9.46, 40.15], [-0.75, 1.59, 40.15], [0.02, 8.93, 40.15], [-4.38, 5.54, 40.15], [-4.85, 7.5, 39.33], [1.88, 9.74, 39.33], [-3.43, 3.99, 38.99], [-1.78, 8.77, 38.99], [2.7, 6.53, 38.99], [-7.92, 6.23, 38.99], [-0.36, 5.26, 38.65], [-2.61, 11.98, 38.65], [0.1, 3.3, 37.84], [-4.46, 11.17, 37.84], [-5.24, 3.83, 37.84], [-0.83, 7.22, 37.84], [2.26, 8.35, 37.74], [-2.99, 2.17, 37.74], [-6.2, 6.97, 37.73], [-3.5, 8.03, 37.73], [-1.86, 10.27, 37.42], [1.46, 5.69, 37.42], [-7.84, 4.73, 37.42], [-2.19, 4.83, 37.42], [-5.97, 5.26, 36.37], [-3.73, 9.74, 36.37], [0.76, 7.5, 36.37], [-1.48, 3.02, 36.37], [-2.45, 6.68, 36.37], [3.96, 8.32, 36.38], [1.72, 3.84, 36.37], [-0.21, 11.16, 36.38], [-5.6, 9.22, 35.33], [0.05, 9.31, 35.33], [-4.1, 5.78, 35.33], [-0.78, 1.21, 35.33], [-0.74, 6.65, 35.01], [0.02, 3.86, 35.01], [-5.74, 3.54, 35.01], [-3.96, 11.46, 35.02], [-3.07, 2.74, 34.91], [-2.99, 8.31, 34.91], [-6.7, 6.69, 34.91], [2.34, 7.78, 34.91], [1.86, 9.73, 34.09], [-4.83, 7.52, 34.12], [-5.7, 10.73, 33.76], [0.45, 2.03, 33.79], [-3.98, 4.27, 33.8], [-1.18, 8.48, 33.75], [-2.57, 11.94, 33.41], [-0.35, 5.28, 33.45], [-2.16, 9.99, 32.6], [-2.19, 4.47, 32.64], [1.45, 6.12, 32.59], [-7.56, 4.92, 32.55], [-4.38, 6.1, 32.53], [-5.25, 8.92, 32.51], [0.5, 9.21, 32.44], [-1.26, 1.32, 32.55], [0.4, 3.56, 32.29], [-5.18, 3.4, 32.21], [-1.14, 6.98, 32.2], [-4.47, 11.53, 32.15], [0.65, 7.53, 31.01], [-1.46, 3.04, 31.16], [-5.86, 5.33, 31.34], [-3.7, 9.73, 31.22], [4.21, 8.95, 31.18], [-2.64, 6.05, 31.15], [-0.36, 10.59, 30.97], [1.95, 4.4, 31.26], [-3.06, 2.26, 29.91], [-6.31, 7.14, 30.4], [2.37, 8.38, 30.19], [-3.23, 7.81, 30.17], [-2.25, 10.83, 29.93], [1.38, 5.81, 29.77], [-1.58, 4.78, 29.8], [-4.7, 9.44, 28.93], [-0.26, 1.83, 29.98], [-0.38, 8.79, 29.52], [-4.85, 5.05, 29.48], [-5.0, 7.12, 28.86], [-1.58, 0.97, 28.73], [-2.27, 9.06, 28.69], [3.13, 6.76, 28.88], [-4.43, 12.82, 29.01]], "largest_force_eV_per_A": 0.067}, "notes_on_the_results": {"known_limit": "Where our DFT code holds a lanthanide's 4f shell in the core, it uses pslibrary's PAW files with an added f projector. That projector was set by agreement with VASP, so a repeat in VASP isn't wholly independent. Our DFT code often warns that a k-mesh, which is shifted off Γ, lacks the crystal's symmetry. For 107 bulk crystals with that warning, the HSE06 gaps were within 0.1 eV of VASP's. Its effect on the slabs is untested. ", "warnings": ["The slab of Ca₄P₂O carries a field, by which its levels are put 0.23 eV higher at the interface than in its middle. The values are less sure for that.", "The slab of Lu₂O₃ carries a field, by which its levels are put 0.64 eV lower at the interface than in its middle. The values are less sure for that.", "Alone, the slab of Lu₂O₃ has states deep in its gap, as a face that isn't fully reconstructed does. Its bare levels, the dipole and the work may therefore be far from a real surface's, and so may the line-up where the crystals hardly bond.", "The joined cell has rearranged, moving an atom of Ca in Ca₄P₂O by 2.6 Å and an atom of O in Lu₂O₃ by 2.9 Å, and another search could end elsewhere.", "The crystals have begun to react or mix, and the values include that. These atoms have lost at least half of their shortest bonds to their own crystal, and are bonded to the other: 3 Ca of Ca₄P₂O (from O to O).", "Alone, the slab of Lu₂O₃ has rearranged, moving an atom of O by 1.8 Å. Its bare levels are that slab's, and the work is measured against it."]}, "run_times": ["structure search with the learned potential PET-MAD and D3 (265 atoms): 902 s on 16 vCPUs (AMD EPYC).", "r²SCAN+rVV10 potentials and edges of a bulk crystal in our DFT code (7 atoms): 5 s on 16 vCPUs (AMD EPYC).", "HSE06 band edges of a bulk crystal in our DFT code (7 atoms): 6 s on 16 vCPUs (AMD EPYC).", "r²SCAN+rVV10 potentials and edges of a bulk crystal in our DFT code (40 atoms): 13 s on 16 vCPUs (AMD EPYC).", "HSE06 band edges of a bulk crystal in our DFT code (40 atoms): 102 s on 60 vCPUs (AMD EPYC).", "r²SCAN+rVV10 relaxation of a slab in our DFT code, 5 runs (160 to 265 atoms): 819 to 6,151 s each on 16 vCPUs (AMD EPYC, Intel Xeon).", "r²SCAN+rVV10 single point of a slab in our DFT code, 4 runs (160 to 265 atoms): 236 to 2,110 s each on 16 vCPUs (AMD EPYC, Intel Xeon).", "r²SCAN+rVV10 relaxation of a slab in our DFT code (105 atoms): 58 s on 16 vCPUs (AMD EPYC).", "r²SCAN+rVV10 single point of a slab in our DFT code (105 atoms): 65 s on 16 vCPUs (AMD EPYC)."]}